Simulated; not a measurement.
{"formula": "Sr4Pt2Ag", "space_group": "R-3m", "property": "Bader charges", "method": {"name": "r²SCAN, with Bader's analysis of the density", "program": "our DFT code", "known_error": "In our tests on over 100 crystals, our DFT code's and VASP's mean charges of an element differed by 0.01 e in the median, and by about 0.3 e at most, in perchlorates, where our DFT code's match a calculation with all the electrons."}, "notes": ["A Bader charge is not an oxidation state: in a salt it's usually smaller, and in an alloy it also counts how the atoms share the space.", "Our own script averages the atoms' charges, and gives any maximum of the density on a bond between two like atoms of a non-metal or metalloid to those atoms.", "Electrons between the atoms, as in an electride, count as an atom's unless the density has a maximum there.", "The values leave out spin–orbit coupling."], "values": {"mean_charges_e": {"Sr": 1.27, "Pt": -2.08, "Ag": -0.91}, "mean_basin_volumes_Å3": {"Sr": 21.3, "Pt": 44.7, "Ag": 29.9}}, "structure": {"cell": {"a": 5.256, "c": 25.656}, "sites": [["Sr", "6c", 0, 0, 0.1269], ["Sr", "6c", 0, 0, 0.3776], ["Pt", "6c", 0, 0, 0.2506], ["Ag", "3a", 0, 0, 0]], "relaxed_in": "r²SCAN", "starting_structure": "a guess, made by putting other elements into a known structure and scaling its cell"}, "ground_state": {"method": "r²SCAN", "program": "our DFT code", "energy_above_hull_meV_per_atom": 54, "magnetic_order": "none"}, "run_times": {"this_property": ["Our DFT code, r²SCAN single point with Bader charges (7 atoms, 500 k-points): 29 s on 4 vCPUs (Intel Xeon)."]}}